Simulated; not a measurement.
{"material": "Fd-3m ZrW₂(111) on Pnnm FeAs₂(001)", "family": "metals on semiconductors and insulators", "design": {"substrate": "FeAs2", "film": "ZrW2", "fit": 1}, "method": "One abrupt interface between two stoichiometric slabs in vacuum, at 0 K, with the film strained to the substrate. Indices are on the axes of each space group's standard setting. Each crystal was relaxed beforehand in r²SCAN+rVV10 in VASP. The learned potential PET-MAD ranked its faces and endings, and with D3 chose the arrangement, and but for magnetic metals and some other magnets set the film's thinning and inner displacements and each slab's far face, which DFT holds as they are. r²SCAN+rVV10 in our DFT code (PAW, 480 eV, dipole correction) relaxed up to 6 Å on each side of the interface, and the same atoms of each slab alone, for up to three pairs of endings. The values are those of the pair with the highest work of separation less the cost of its two cuts, which is the potential's less what the bare slabs gain in DFT. Band edges are those of the unstrained bulk crystals in HSE06, plus any spin–orbit shift from r²SCAN in VASP, lined up by the atoms' potentials in each slab's middle, and followed to the interface along any field there.", "check_against_measurements": {"summary": "The barriers were compared with published measurements on 249 pairs, whatever face was measured and with a pair's two barriers related by its measured gap, and were 0.45 eV off for electrons and 0.53 for holes (root mean square), with the largest misses on wide gaps. Their differences between two substrates under one metal beat predicting none, though for electrons only narrowly without the gaps of over 5 eV, but those between two metals on one substrate didn't: they were 0.44 eV off against 0.38, though 70% of those measured at 0.2 eV or more had the right sign. The works were compared with those of 62 pairs, mostly from liquid drops on ceramics or glass and then raised by 28% (the median by which the solid metals' calculated surface energies exceed their liquids' measured surface tensions), and were 0.76 J/m² too high on average, most of all on nitrides, SiC and diamond, and their differences were worse than predicting none (1.04 against 0.54 J/m²). The dipole is unchecked. Where two metals' barriers were calculated to differ by 0.65 eV or more, the measured difference was typically a third of that, so a ranking of metals is the calculation's, and may not hold in real contacts. The 25 electron barriers that were calculated at 0.6 eV or less, with 1.5 eV or more for holes, were 0.5 eV too low on average. About a fifth of the library was added after this comparison: most of its magnets, ordered alloys and semimetals, every crystal of over 24 atoms, and those with Pr, Nd or a noble gas. Eleven electron barriers with those metals, seven of them Cr's, were then 0.77 eV off, or 0.43 without Cr on BN, which was 2.2 eV too low. Three more were stopped unfinished.", "properties": {"electron barrier": {"bar": "missed, with an error in a change of substrate of 0.63 eV, against a bar of 0.40 and 1.31 for predicting no change", "least_change_taken_as_resolved": "0.65 eV"}, "hole barrier": {"bar": "missed, with an error in a change of substrate of 0.80 eV, against a bar of 0.40 and 1.71 for predicting no change", "least_change_taken_as_resolved": "0.8 eV"}}, "failed": {"a barrier's change between two metals on one substrate": "an error of 0.44 eV, against a bar of 0.40 and 0.38 for predicting no change", "work of separation": "an error in a change of 1.04 J/m², against a bar of 0.45 and 0.54 for predicting no change"}}, "known_limit": "Against measurements of liquid metals on crystals with a gap, this method's works of separation did worse than predicting no change. They are those of ideal, clean faces, and can be many times the measured ones, above all on diamond, SiC and nitrides.", "warnings": ["FeAs₂ is taken to have no magnetic order, and so has no spin here, whether or not r²SCAN would give it a moment.", "Nothing tests how far the two crystals would react in time, or whether this interface could be grown. Other faces, endings or oxygen contents can give very different values."], "caution": "Some of these results are doubtful; see the notes after them.", "substrate": {"formula": "FeAs2", "space_group": "Pnnm", "lattice_lengths_A": [5.241, 5.952, 2.864], "face": "(001)", "cells_in_the_ending": 1, "outer_planes_before_relaxing": "FeAs₂, FeAs₂ at 1.4 Å, FeAs₂ at 2.9 Å", "on_the_relaxed_bare_face": "each element's outermost atom lies at a depth of 0.0 Å for As and 0.1 Å for Fe", "hse06_gap_eV": 1.32, "r2scan_rvv10_gap_without_spin_orbit_coupling_eV": 0.52, "spin_orbit_coupling_included": true, "bare_ionisation_energy_eV": 5.23, "bare_electron_affinity_eV": 3.91}, "film": {"formula": "ZrW2", "space_group": "Fd-3m", "lattice_lengths_A": [7.607, 7.607, 7.607], "face": "(111)", "cells_in_the_ending": 1, "outer_planes_before_relaxing": "Zr, W at 0.5 Å, Zr at 1.1 Å, W₃ at 2.7 Å", "on_the_relaxed_bare_face": "each element's outermost atom lies at a depth of 0.0 Å for Zr and 0.5 Å for W", "note": "The lattice lengths are the unstrained crystal's, and the bare levels the strained film's.", "bare_work_function_eV": 3.72}, "fit": "4 cells of ZrW₂(111) on 3 of FeAs₂(001), with [10-1] along [100], in 93.6 Å² and 216 atoms; the film is strained by −2.6% and −4.2% in the plane and +2.4% along its normal", "values": {"electron_barrier_eV": 0.79, "hole_barrier_eV": 0.54, "work_of_separation_J_per_m2": 4.15, "shortest_distance_across_A": 2.38, "interface_dipole_eV": -0.98}, "standard_errors": {"work_of_separation_J_per_m2": 0.08, "electron_barrier_eV": 0.01, "hole_barrier_eV": 0.01, "interface_dipole_eV": 0.78, "shortest_distance_across_A": 0.07}, "definitions": {"electron_barrier_eV": "The substrate's conduction edge less the Fermi level.", "hole_barrier_eV": "The Fermi level less the substrate's valence edge.", "work_of_separation_J_per_m2": "The energy to part the interface into two relaxed slabs, with the film still strained.", "shortest_distance_across_A": "The shortest distance between an atom of the substrate and one of the film.", "interface_dipole_eV": "How far joining raises the film's levels against the substrate's, from where a common vacuum level puts them.", "standard_errors": "Rough allowances for tied endings, a field in a slab, charge in r²SCAN's bands or a semimetal's gap on the k-mesh. They aren't statistical, and leave out the method's own error."}, "search": ["the learned potential PET-MAD, with D3's dispersion, relaxed 30 placings of 3 pairs of endings, and has a work of separation of 4.20 J/m² for this one", "FeAs₂ ends, before relaxing and in one cell of its face, in FeAs₂, FeAs₂ at 1.4 Å, FeAs₂ at 2.9 Å", "ZrW₂ ends, before relaxing and in one cell of its face, in Zr, W at 0.5 Å, Zr at 1.1 Å, W₃ at 2.7 Å"], "other_endings": ["in the same DFT with ZrW₂ ending in W₃, Zr at 1.6 Å, W at 2.2 Å, Zr at 2.7 Å, which ranks 0.12 J/m² behind: electron barrier 0.76 eV, hole barrier 0.56 eV, dipole +0.57 eV and work of separation 3.99 J/m², with a bare work function of 5.24 eV for ZrW₂ and W–Fe nearest across (its joined cell's furthest atom, of As, moved 0.88 Å; less sure, for states deep in a bare slab's gap)", "in the same DFT with ZrW₂ ending in Zr, W₃ at 1.6 Å, which ranks 0.38 J/m² behind: electron barrier 0.56 eV, hole barrier 0.76 eV, dipole −1.75 eV and work of separation 4.07 J/m², with a bare work function of 2.72 eV for ZrW₂ and W–Fe nearest across (its joined cell's furthest atom, of Fe, moved 2.67 Å; less sure, for a field in a slab, states deep in a bare slab's gap and a rearranged joined cell)", "another pair of endings ties with the first, in this ranking or in the potential's alone, so its values could have come first"], "bonding": "shortest distance across 2.38 Å (W–Fe, the film's atom first); contacts within 1.17 times their covalent radii and 0.7 Å of both atoms' shortest: W–Fe 3.2 per nm² at 2.38–2.85 Å, Zr–Fe 7.5 per nm² at 2.39–3.23 Å, W–As 6.4 per nm² at 2.51–2.76 Å, Zr–As 18.2 per nm² at 2.55–3.18 Å", "structure": {"cell_A": [[5.241, 0.0, 0.0], [0.0, 17.856, 0.0], [0.0, 0.0, 48.0]], "symbols": "Fe As As Fe As As Fe As As Fe As As Fe As As Fe As As Fe As As Fe As As Fe As As Fe As As Fe As As Fe As As Fe As As Fe As As Fe As As Fe As As Fe As As Fe As As Fe As As Fe As As Fe As As Fe As As Fe As As Fe As As Fe As As Fe As As Fe As As Fe As As Fe As As Fe As As Fe As As Fe As As Fe As As Fe As As Fe As As Fe As As Fe As As Fe As As Fe As As Fe As As Fe As As Fe As As Fe As As Fe As As Fe As As Fe As As Fe As As Fe As As W W W Zr W Zr W W W Zr W Zr W W W Zr W Zr W W W Zr W Zr W W W Zr W Zr W W W Zr W Zr W W W Zr W Zr W W W Zr W Zr W W W Zr W Zr W W W Zr W Zr W W W Zr W Zr W W W Zr W Zr", "substrate_atoms": 144, "positions_from_the_learned_potential_A": [[2.62, 2.98, 6.81], [1.72, 5.07, 6.68], [3.53, 0.88, 6.68], [0.0, 0.0, 8.04], [4.31, 3.8, 8.03], [0.93, 2.15, 8.03], [2.62, 2.98, 9.53], [1.69, 5.13, 9.5], [3.55, 0.82, 9.5], [0.0, 0.0, 10.93], [4.3, 3.79, 10.92], [0.94, 2.16, 10.92], [2.62, 2.98, 12.35], [1.69, 5.13, 12.35], [3.56, 0.82, 12.35], [0.0, 0.0, 13.78], [4.31, 3.79, 13.78], [0.94, 2.16, 13.78], [2.62, 2.98, 15.22], [1.69, 5.13, 15.22], [3.56, 0.82, 15.22], [0.0, 0.0, 16.65], [4.31, 3.79, 16.65], [0.94, 2.16, 16.65], [2.62, 2.98, 18.08], [1.69, 5.13, 18.08], [3.56, 0.82, 18.08], [0.0, 0.0, 19.51], [4.31, 3.79, 19.51], [0.94, 2.16, 19.51], [2.62, 2.98, 20.94], [1.69, 5.13, 20.94], [3.56, 0.82, 20.94], [0.0, 0.0, 22.37], [4.31, 3.79, 22.37], [0.94, 2.16, 22.37], [2.61, 2.98, 23.84], [1.65, 5.13, 23.84], [3.58, 0.83, 23.83], [0.04, 0.01, 25.25], [4.26, 3.77, 25.31], [0.93, 2.18, 25.3], [2.58, 2.94, 26.78], [1.56, 5.15, 26.79], [3.67, 0.79, 26.81], [0.1, 17.66, 28.17], [3.85, 4.11, 28.36], [1.41, 1.63, 28.35], [2.62, 8.93, 6.81], [1.72, 11.02, 6.68], [3.53, 6.84, 6.68], [0.0, 5.95, 8.04], [4.31, 9.76, 8.03], [0.93, 8.1, 8.03], [2.62, 8.93, 9.53], [1.69, 11.09, 9.5], [3.55, 6.77, 9.5], [0.0, 5.95, 10.93], [4.3, 9.74, 10.92], [0.94, 8.11, 10.92], [2.62, 8.93, 12.35], [1.69, 11.09, 12.35], [3.56, 6.77, 12.35], [0.0, 5.95, 13.78], [4.31, 9.75, 13.78], [0.94, 8.11, 13.78], [2.62, 8.93, 15.22], [1.69, 11.09, 15.22], [3.56, 6.77, 15.22], [0.0, 5.95, 16.65], [4.31, 9.75, 16.65], [0.94, 8.11, 16.65], [2.62, 8.93, 18.08], [1.69, 11.09, 18.08], [3.56, 6.77, 18.08], [0.0, 5.95, 19.51], [4.31, 9.75, 19.51], [0.94, 8.11, 19.51], [2.62, 8.93, 20.94], [1.69, 11.09, 20.94], [3.56, 6.77, 20.94], [0.0, 5.95, 22.37], [4.31, 9.75, 22.37], [0.94, 8.11, 22.37], [2.61, 8.92, 23.78], [1.68, 11.08, 23.79], [3.54, 6.75, 23.82], [5.19, 5.95, 25.26], [4.3, 9.74, 25.18], [0.91, 8.1, 25.21], [2.58, 8.94, 26.6], [1.66, 11.1, 26.67], [3.46, 6.78, 26.73], [5.11, 6.04, 28.14], [4.18, 9.98, 28.02], [0.98, 8.19, 28.18], [2.62, 14.88, 6.81], [1.72, 16.97, 6.68], [3.53, 12.79, 6.68], [0.0, 11.91, 8.04], [4.31, 15.71, 8.03], [0.93, 14.05, 8.03], [2.62, 14.88, 9.53], [1.69, 17.04, 9.5], [3.55, 12.73, 9.5], [0.0, 11.91, 10.93], [4.3, 15.69, 10.92], [0.94, 14.07, 10.92], [2.62, 14.88, 12.35], [1.69, 17.04, 12.35], [3.56, 12.72, 12.35], [0.0, 11.9, 13.78], [4.31, 15.7, 13.78], [0.94, 14.06, 13.78], [2.62, 14.88, 15.22], [1.69, 17.04, 15.22], [3.56, 12.72, 15.22], [0.0, 11.9, 16.65], [4.31, 15.7, 16.65], [0.94, 14.06, 16.65], [2.62, 14.88, 18.08], [1.69, 17.04, 18.08], [3.56, 12.72, 18.08], [0.0, 11.9, 19.51], [4.31, 15.7, 19.51], [0.94, 14.06, 19.51], [2.62, 14.88, 20.94], [1.69, 17.04, 20.94], [3.56, 12.72, 20.94], [0.0, 11.9, 22.37], [4.31, 15.7, 22.37], [0.94, 14.06, 22.37], [2.63, 14.89, 23.76], [1.71, 17.06, 23.79], [3.56, 12.72, 23.77], [0.01, 11.91, 25.16], [4.35, 15.72, 25.14], [0.96, 14.06, 25.15], [2.69, 14.89, 26.5], [1.74, 17.0, 26.66], [3.55, 12.73, 26.6], [5.2, 11.94, 27.91], [4.37, 15.49, 28.02], [1.19, 14.09, 28.01], [4.72, 5.97, 41.31], [2.07, 5.97, 41.3], [3.4, 3.72, 41.32], [0.77, 3.73, 39.77], [3.4, 5.23, 39.13], [0.77, 6.72, 38.59], [2.08, 4.49, 36.9], [4.71, 4.49, 36.9], [0.77, 2.26, 36.9], [0.77, 6.72, 35.22], [0.78, 3.74, 34.65], [3.42, 5.22, 34.11], [4.73, 3.0, 32.32], [2.12, 3.01, 32.33], [0.84, 5.22, 32.43], [3.53, 5.26, 30.82], [3.49, 2.2, 29.95], [1.06, 3.93, 29.55], [2.1, 1.51, 41.31], [4.69, 1.5, 41.3], [0.78, 17.11, 41.32], [3.4, 17.13, 39.77], [0.78, 0.76, 39.13], [3.39, 2.25, 38.59], [4.7, 0.02, 36.9], [2.09, 0.02, 36.9], [3.39, 15.65, 36.9], [3.39, 2.26, 35.22], [3.37, 17.15, 34.64], [0.75, 0.78, 34.07], [2.02, 16.41, 32.36], [4.63, 16.41, 32.36], [3.33, 0.78, 32.32], [0.63, 0.78, 30.77], [0.6, 15.66, 30.11], [3.0, 17.2, 29.49], [4.72, 14.9, 41.31], [2.07, 14.9, 41.3], [3.4, 12.64, 41.32], [0.77, 12.66, 39.77], [3.4, 14.15, 39.13], [0.77, 15.64, 38.59], [2.08, 13.42, 36.9], [4.71, 13.42, 36.9], [0.77, 11.19, 36.9], [0.77, 15.65, 35.22], [0.77, 12.69, 34.7], [3.39, 14.19, 34.1], [4.71, 11.93, 32.49], [2.11, 11.92, 32.51], [0.77, 14.19, 32.45], [3.39, 14.18, 30.72], [3.56, 11.19, 30.17], [0.88, 12.58, 30.04], [2.1, 10.44, 41.31], [4.69, 10.43, 41.3], [0.78, 8.18, 41.32], [3.4, 8.2, 39.77], [0.78, 9.69, 39.13], [3.39, 11.18, 38.59], [4.7, 8.95, 36.9], [2.09, 8.95, 36.9], [3.39, 6.72, 36.9], [3.39, 11.19, 35.22], [3.4, 8.21, 34.66], [0.78, 9.69, 34.1], [2.13, 7.46, 32.42], [4.75, 7.47, 32.44], [3.42, 9.69, 32.37], [0.8, 9.66, 30.75], [0.88, 6.7, 30.2], [3.44, 8.07, 29.59]], "relaxed_positions_A": [[2.62, 2.98, 6.81], [1.72, 5.07, 6.68], [3.53, 0.88, 6.68], [0.0, 0.0, 8.04], [4.31, 3.8, 8.03], [0.93, 2.15, 8.03], [2.62, 2.98, 9.53], [1.69, 5.13, 9.5], [3.55, 0.82, 9.5], [0.0, 0.0, 10.93], [4.3, 3.79, 10.92], [0.94, 2.16, 10.92], [2.62, 2.98, 12.35], [1.69, 5.13, 12.35], [3.56, 0.82, 12.35], [0.0, 0.0, 13.78], [4.31, 3.79, 13.78], [0.94, 2.16, 13.78], [2.62, 2.98, 15.22], [1.69, 5.13, 15.22], [3.56, 0.82, 15.22], [0.0, 0.0, 16.65], [4.31, 3.79, 16.65], [0.94, 2.16, 16.65], [2.62, 2.98, 18.08], [1.69, 5.13, 18.08], [3.56, 0.82, 18.08], [0.0, 0.0, 19.51], [4.31, 3.79, 19.51], [0.94, 2.16, 19.51], [2.62, 2.98, 20.94], [1.69, 5.13, 20.94], [3.56, 0.82, 20.94], [0.0, 0.0, 22.37], [4.31, 3.79, 22.37], [0.94, 2.16, 22.37], [2.61, 2.97, 23.86], [1.65, 5.13, 23.84], [3.58, 0.82, 23.84], [0.05, 0.0, 25.26], [4.27, 3.77, 25.32], [0.93, 2.17, 25.3], [2.58, 2.94, 26.8], [1.53, 5.15, 26.81], [3.7, 0.78, 26.84], [0.14, 17.66, 28.21], [3.8, 4.14, 28.37], [1.4, 1.66, 28.34], [2.62, 8.93, 6.81], [1.72, 11.02, 6.68], [3.53, 6.84, 6.68], [0.0, 5.95, 8.04], [4.31, 9.76, 8.03], [0.93, 8.1, 8.03], [2.62, 8.93, 9.53], [1.69, 11.09, 9.5], [3.55, 6.77, 9.5], [0.0, 5.95, 10.93], [4.3, 9.74, 10.92], [0.94, 8.11, 10.92], [2.62, 8.93, 12.35], [1.69, 11.09, 12.35], [3.56, 6.77, 12.35], [0.0, 5.95, 13.78], [4.31, 9.75, 13.78], [0.94, 8.11, 13.78], [2.62, 8.93, 15.22], [1.69, 11.09, 15.22], [3.56, 6.77, 15.22], [0.0, 5.95, 16.65], [4.31, 9.75, 16.65], [0.94, 8.11, 16.65], [2.62, 8.93, 18.08], [1.69, 11.09, 18.08], [3.56, 6.77, 18.08], [0.0, 5.95, 19.51], [4.31, 9.75, 19.51], [0.94, 8.11, 19.51], [2.62, 8.93, 20.94], [1.69, 11.09, 20.94], [3.56, 6.77, 20.94], [0.0, 5.95, 22.37], [4.31, 9.75, 22.37], [0.94, 8.11, 22.37], [2.61, 8.92, 23.8], [1.69, 11.08, 23.79], [3.53, 6.76, 23.81], [5.18, 5.94, 25.26], [4.3, 9.74, 25.19], [0.91, 8.09, 25.22], [2.59, 8.92, 26.64], [1.65, 11.11, 26.68], [3.47, 6.77, 26.72], [5.09, 6.01, 28.18], [4.18, 9.99, 28.02], [0.97, 8.18, 28.2], [2.62, 14.88, 6.81], [1.72, 16.97, 6.68], [3.53, 12.79, 6.68], [0.0, 11.91, 8.04], [4.31, 15.71, 8.03], [0.93, 14.05, 8.03], [2.62, 14.88, 9.53], [1.69, 17.04, 9.5], [3.55, 12.73, 9.5], [0.0, 11.91, 10.93], [4.3, 15.69, 10.92], [0.94, 14.07, 10.92], [2.62, 14.88, 12.35], [1.69, 17.04, 12.35], [3.56, 12.72, 12.35], [0.0, 11.9, 13.78], [4.31, 15.7, 13.78], [0.94, 14.06, 13.78], [2.62, 14.88, 15.22], [1.69, 17.04, 15.22], [3.56, 12.72, 15.22], [0.0, 11.9, 16.65], [4.31, 15.7, 16.65], [0.94, 14.06, 16.65], [2.62, 14.88, 18.08], [1.69, 17.04, 18.08], [3.56, 12.72, 18.08], [0.0, 11.9, 19.51], [4.31, 15.7, 19.51], [0.94, 14.06, 19.51], [2.62, 14.88, 20.94], [1.69, 17.04, 20.94], [3.56, 12.72, 20.94], [0.0, 11.9, 22.37], [4.31, 15.7, 22.37], [0.94, 14.06, 22.37], [2.64, 14.89, 23.77], [1.71, 17.05, 23.8], [3.56, 12.72, 23.78], [0.0, 11.9, 25.16], [4.36, 15.71, 25.17], [0.96, 14.05, 25.16], [2.7, 14.87, 26.52], [1.76, 16.98, 26.69], [3.56, 12.71, 26.61], [5.19, 11.93, 27.97], [4.39, 15.45, 28.08], [1.2, 14.1, 28.02], [4.71, 6.0, 41.37], [2.06, 6.0, 41.37], [3.39, 3.74, 41.39], [0.77, 3.76, 39.83], [3.39, 5.25, 39.2], [0.77, 6.74, 38.66], [2.08, 4.51, 36.97], [4.7, 4.52, 36.97], [0.77, 2.29, 36.97], [0.77, 6.75, 35.28], [0.78, 3.76, 34.7], [3.41, 5.25, 34.15], [4.73, 3.03, 32.39], [2.12, 3.03, 32.39], [0.82, 5.26, 32.47], [3.51, 5.27, 30.86], [3.49, 2.25, 30.01], [1.01, 3.92, 29.65], [2.09, 1.54, 41.37], [4.68, 1.53, 41.37], [0.77, 17.14, 41.39], [3.39, 17.15, 39.83], [0.77, 0.79, 39.2], [3.39, 2.28, 38.66], [4.7, 0.05, 36.97], [2.08, 0.05, 36.97], [3.39, 15.68, 36.97], [3.39, 2.29, 35.28], [3.38, 17.18, 34.68], [0.75, 0.8, 34.12], [2.02, 16.45, 32.4], [4.64, 16.43, 32.42], [3.35, 0.81, 32.37], [0.67, 0.82, 30.8], [0.63, 15.75, 30.15], [3.07, 17.24, 29.5], [4.71, 14.93, 41.37], [2.06, 14.92, 41.37], [3.39, 12.67, 41.39], [0.77, 12.69, 39.83], [3.39, 14.18, 39.2], [0.77, 15.67, 38.66], [2.08, 13.44, 36.97], [4.7, 13.44, 36.97], [0.77, 11.21, 36.97], [0.77, 15.68, 35.28], [0.76, 12.71, 34.74], [3.37, 14.21, 34.15], [4.69, 11.96, 32.52], [2.09, 11.94, 32.52], [0.75, 14.21, 32.49], [3.36, 14.22, 30.78], [3.51, 11.22, 30.17], [0.83, 12.64, 30.08], [2.09, 10.46, 41.37], [4.68, 10.46, 41.37], [0.77, 8.21, 41.39], [3.39, 8.23, 39.83], [0.77, 9.72, 39.2], [3.39, 11.21, 38.66], [4.7, 8.98, 36.97], [2.08, 8.98, 36.97], [3.39, 6.75, 36.97], [3.39, 11.21, 35.28], [3.39, 8.24, 34.71], [0.77, 9.72, 34.14], [2.12, 7.5, 32.45], [4.73, 7.5, 32.47], [3.41, 9.72, 32.42], [0.79, 9.7, 30.78], [0.86, 6.7, 30.23], [3.43, 8.09, 29.61]], "largest_force_eV_per_A": 0.044}, "notes_on_the_results": {"warnings": ["Alone, the slab of FeAs₂ has states deep in its gap, as a face that isn't fully reconstructed does. Its bare levels, the dipole and the work may therefore be far from a real surface's, and so may the line-up where the crystals hardly bond."]}, "run_times": ["structure search with the learned potential PET-MAD and D3 (216 atoms): 471 s on 16 vCPUs (AMD EPYC).", "r²SCAN+rVV10 potentials and edges of a bulk crystal in our DFT code (6 atoms): 11 s on 16 vCPUs (AMD EPYC).", "HSE06 band edges of a bulk crystal in our DFT code (6 atoms): 8 s on 16 vCPUs (AMD EPYC).", "r²SCAN+rVV10 relaxation of a slab in our DFT code, 8 runs (72 to 216 atoms): 102 to 4,087 s each on 16 vCPUs (AMD EPYC, Intel Xeon).", "r²SCAN+rVV10 single point of a slab in our DFT code, 3 runs (216 atoms): 361 to 481 s each on 60 vCPUs (AMD EPYC).", "r²SCAN+rVV10 single point of a slab in our DFT code, 4 runs (72 to 144 atoms): 30 to 211 s each on 16 vCPUs (AMD EPYC)."]}